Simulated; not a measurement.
{"film": "amorphous In–Ga–Zn oxide (In:Ga:Zn = 3:1:1)", "defect": "a doubly ionised oxygen vacancy", "series": "Oxygen vacancies in whole cells of amorphous In–Ga–Zn oxides, from film to film", "method": "Plane-wave PAW DFT in our DFT code, at the one k-point (¼, ¼, ¼) and at the film's own fixed lattice. r²SCAN found the structures, with the middle of a smooth cutoff at 330 eV in the searches and then at 540 eV. HSE06, DD-PBE0 and HISS are single points at those structures, at 510 eV. DD-PBE0 has 1/ε∞ = 0.26 of exact exchange, by the film's calculated ε∞, and HISS is a double range-separated hybrid. An even number of electrons was relaxed without spin, and then tested for a lower magnetic state in r²SCAN, but not in the hybrids. \"HSE06, relaxed\" has each structure converged again in HSE06. The search alone was at the k-point (½, ½, ½). A site is named by the metals about its O in the perfect film. A vacancy's site is the O's place that is left over when all O are matched to those by the least movement. The vacancy was relaxed at every O, and again with each near O halfway into it. Further starts came from a learned potential, which relaxed nine hard shakes at every O, and annealed the 16 lowest sites for 16 ps at up to 900 K. The neutral vacancy was relaxed at every O and about the lowest ionised forms, with metals drawn together, but had no anneal of its own, which may raise the level. A neutral form counts only if it keeps its electrons, though one that gives them to the conduction band may lie lower. A minimum or a hop wasn't kept if its atoms that move over 0.5 Å (16 or more, for a neutral form) form a chain across the cell, and so join their own images. A glass can relax for good when it's disturbed. So at low or limiting minima the defect was undone and the film relaxed, and any gain of over 0.05 eV was added back there, and at each minimum that is nearer to that film than to the first. That test can miss a gain, so a low site may still owe some of its depth to one. It can also find a gain that a form hadn't taken, which puts that form too high. A vacancy's O was put back in its own place and in other holes, 24 of them for the lowest sites. Hops between those minima were then tried in rounds, the likeliest to carry the flow first, by nudged elastic bands, and each saddle was converged and relaxed down both sides. It gets the lesser of their gains, and lies no lower than either. A converged elastic band also joins its own ends, at its top, and a low one that failed to was run longer, with twice the images. A band can step over a narrow saddle or a gain, or pass through a minimum or a hop that spans the cell, and so may join its ends too low. A minimum's chain across the cell was counted from the first film. But once the search had ended, up to two refused minima of charge +2 were tested further, if they lay over 0.05 eV under the lowest and had no chain as counted from a film that had relaxed for good. Each was kept if it stayed that low after more tests for a gain, and also after allowing for its change against plain vacancies in a cell four times as large. A gain that those tests found was also added back at any kept minimum that is nearer to its film than to every earlier one. The long-range barrier is the top of the lowest way that was found from a site to its own periodic image, over the cell's lowest site, without the zero-point energy. The diffusivity D is that of one defect in equilibrium on the whole periodic network, as the mean of three axes. The search aims at the lowest way in any direction, so D is often that of one channel, which repeats from cell to cell. Rates are from harmonic transition-state theory with quantum modes and no thermal expansion, times Skodje and Truhlar's tunnelling factor for a parabolic barrier. A prefactor is one saddle's rate divided by exp(−barrier/kT), so it includes the zero-point energy, which the barrier leaves out. Every method's rate has r²SCAN's prefactor, in which any other mode within 15 cm⁻¹ of zero counts as 15. The modes are the whole cell's, at the search's settings. A site's share of the time includes its vibrations' free energy, and a rate from the lowest site counts only for that site's share. Only the sites and saddles that matter most were converged at 540 eV, and have their own hybrids and modes. The rest keep the search's energies, moved as those moved on average, though a hybrid can reorder them by a few tenths of an eV. A linear fit of ours, of the hybrids' energies to interatomic distances, then picked any further minima of charge +2 that a hybrid might put under the lowest, and up to three of those were converged too. One was passed over if it lay in another relaxed film, or if its own or a neighbour's undoing showed a gain in r²SCAN, or by that fit one of over half its depth in a hybrid. No value is the fit's. It also picked saddles to converge, where their assumed heights made a hybrid's way across seem too low or too high. A step's free energy is never taken as lower than that of either end. Where unconverged minima more than halved D in that way, the weightiest were converged too. A missed hop would make D too low, and a missed deeper site too high. A real film also has rarer and deeper sites than one cell, and other defects that trap, so fewer defects should move more slowly there. A formation energy has the Fermi level at the same method's conduction edge, with the atoms at rest, counts O from ½O₂ and H from ½H₂, and has Kumagai and Oba's correction for a charge's images, as the mean over the cell's converged structures at that charge. The level is the Fermi level at which the lowest forms that were found at the two charges tie, wherever they lie in the cell. It's counted from that edge, so one in the gap is negative. D is the vacancy's, as the net flow of O that it carries, and not a tracer's. D at the edge is for the Fermi level at the conduction edge, if the ionised vacancy freely becomes the cell's lowest neutral one, which is assumed not to move. That one's hops would raise it, and a lower neutral form would lower it. It leaves out the charge +1, and the change in vibrations between those two. In, Ga and Zn count as bonded to O within 2.65, 2.35 and 2.5 Å, and to H within 2.45, 2.2 and 2.25. A bond to O is broken or made if it passes that by 0.15 Å on both sides.", "film's_making": "The film is modelled by 8 cubic, periodic and stoichiometric cells of 168 atoms, with no surface and no hydrogen of their own. A learned potential cooled each from a melt, at 10 K/ps from 1,900 to 700 K, at no pressure. r²SCAN relaxed the cells to zero pressure, though a cube keeps a shear stress of about 1 GPa, and aged them: it put a vacancy (neutral, and +2) or a proton at each O, or a hydride beside each metal atom, relaxed, undid that and relaxed again, and kept any form that was over 0.04 eV lower with no O–O or metal–metal bond. A wider search can still find lower ones. A sputtered or ALD film isn't made so, and its structure may differ.", "known_errors": "An ionised vacancy's change fills much of so small a cell, so one cell's figures are rough. In six cells of different compositions, r²SCAN's search went on with more starts at every O, about 65% more hops and a longer anneal at 1,000 K. That found a lower way across in three, by 0.10 to 0.32 eV, and moved the barrier by 0.13 eV (root mean square; 9%) and D at 300 °C by 0.9 of a decade. In 12 cells the lowest site and the two weightiest saddles were converged again in a cell eight times as large, in r²SCAN at the lower cutoff and with no new search. The heights of 19 saddles moved by 0.27 eV (root mean square; 19% of the mean barrier), and by up to 0.8, while 5 didn't converge. None of those cells was of lowered density. A minimum that is nearer to several relaxed films than to the first takes the greatest of their gains, which may be too much. At the search's own sites every method takes r²SCAN's gain, which the lowest has in about a third of the cells. Some of a site's depth in a hybrid may be a gain of the film's that r²SCAN lacks. The remaining tests were of single hops in such films. At the full cutoff and with opposite finite differences, 12 hops' r²SCAN prefactors moved by 0.08 of a decade (root mean square; 20%), but the harmonic approximation itself wasn't tested. At the same structures, 31 r²SCAN barriers differed in VASP by 0.05 eV (root mean square; 6%). Against the RPA at the same structures, 36 barriers of defects with H were on average 12% lower in r²SCAN, and 7 to 8% in HSE06 and DD-PBE0, while HISS's scattered by 12%. For 24 of bare vacancies, the root mean square difference was 5% in HSE06 and DD-PBE0, 10% in r²SCAN and 14% in HISS.", "lab_check": "We found no measured barrier or rate that is known to be this defect's, so these values are unchecked. Models of films' anneals and transistors' drift that were built on like calculations have missed their tests against measurements.", "cell": {"name": "cell 2", "atoms": "In42 Ga14 Zn14 O98", "side_Å": 12.91, "film's_density_g/cm³": 6.27, "defects_per_cm³": "5e+20"}, "search": "741 relaxations and 630 tried hops gave 430 minima and 292 saddles that were kept. Of those, 6 sites and 12 tops were converged at 540 eV and kept, which in r²SCAN at 300 °C have 100% of the defect's time and 85% of the resistance. The main ones are given.", "lowest_sites": [{"site": "O 149 (In2Ga)", "film's_change": {"furthest_move": "O by 0.87 Å", "move_over_0.5_Å": "2 O and 1 Zn", "bonds_broken": "1 In–O and 1 Zn–O", "bonds_made": "1 Zn–O"}, "over_the_lowest_eV": {"r²SCAN": 0.0, "HSE06": 0.0, "DD-PBE0": 0.0, "HISS": 0.03, "HSE06, relaxed": 0.0}, "share_of_the_defect's_time_in_r²SCAN": {"100 °C": "3%", "400 °C": "1%"}}, {"site": "O 149 (In2Ga)", "film's_change": {"furthest_move": "O by 0.85 Å", "move_over_0.5_Å": "3 O, 1 In and 1 Zn", "bonds_broken": "3 In–O and 1 Zn–O", "bonds_made": "1 In–O and 1 Zn–O"}, "over_the_lowest_eV": {"r²SCAN": 0.04, "HSE06": 0.02, "DD-PBE0": 0.02, "HISS": 0.0, "HSE06, relaxed": 0.01}, "share_of_the_defect's_time_in_r²SCAN": {"100 °C": "0%", "400 °C": "0%"}}, {"site": "O 149 (In2Ga)", "film's_change": {"furthest_move": "O by 1.78 Å", "move_over_0.5_Å": "11 O, 3 In, 2 Zn and 1 Ga", "bonds_broken": "5 In–O, 2 Ga–O and 3 Zn–O", "bonds_made": "5 In–O, 2 Ga–O and 2 Zn–O"}, "over_the_lowest_eV": {"r²SCAN": 0.1, "HSE06": 0.18, "DD-PBE0": 0.19, "HISS": 0.32, "HSE06, relaxed": 0.18}, "share_of_the_defect's_time_in_r²SCAN": {"100 °C": "86%", "400 °C": "88%"}}], "lowest_way_across_in_r²SCAN": {"steps": 15, "sites": "O 162 (In3), O 84 (In2GaZn), O 121 (In4), O 73 (In2GaZn), O 70 (InGaZn2), O 126 (In2GaZn), O 162 (In3)"}, "limiting_steps": [{"step": "the film rearranges about the defect", "top": "a saddle", "sites": ["In3", "In2GaZn"], "O_moves_Å": 1.11, "film's_change": {"furthest_move": "O by 1.11 Å", "move_over_0.5_Å": "2 O, 1 Ga and 1 Zn", "bonds_broken": "1 Ga–O", "bonds_made": "1 In–O, 2 Ga–O and 2 Zn–O"}, "moving_O's_metals": "In at 2.08 Å (6 O), In at 2.12 Å (6 O), In at 2.19 Å (5 O)", "atoms_within_3.5_Å_of_the_moving_O_xyz": "O 0.00 0.00 0.00; In -0.97 -1.82 0.31; In 1.73 1.09 0.56; In -1.54 1.43 0.61; O 2.69 -0.40 -0.64; O 0.23 2.60 1.07; Ga 1.73 -0.20 -2.25; O -2.59 -0.30 1.16; O -2.11 1.37 -1.45; Zn -1.70 -0.20 -2.39; O 1.83 1.70 -1.84; O -2.14 -1.88 -1.42; O 0.42 -3.35 -0.34; O -1.04 -2.09 2.50; O 1.82 1.11 2.70; O 0.11 0.03 -3.47", "imaginary_wavenumber_cm⁻¹": 85, "over_the_lowest_site_eV": {"r²SCAN": 1.73, "HSE06": 1.79, "DD-PBE0": 1.79, "HISS": 1.8, "HSE06, relaxed": 1.71}, "prefactor_from_r²SCAN's_lowest_site_THz": {"100 °C": 1600.0, "200 °C": 1800.0, "300 °C": 1900.0, "400 °C": 1900.0}, "share_of_the_network's_resistance_in_r²SCAN": {"100 °C": "31%", "400 °C": "18%"}, "sets_the_barrier_in": ["HSE06, relaxed"]}, {"step": "the film rearranges about the defect", "top": "a saddle", "sites": ["In2GaZn", "In3"], "O_moves_Å": 1.1, "film's_change": {"furthest_move": "O by 1.10 Å", "move_over_0.5_Å": "6 O and 1 Ga", "bonds_broken": "2 In–O, 2 Ga–O and 1 Zn–O", "bonds_made": "1 In–O and 1 Ga–O"}, "moving_O's_metals": "In at 2.07 Å (6 O), In at 2.09 Å (6 O), In at 2.21 Å (5 O)", "atoms_within_3.5_Å_of_the_moving_O_xyz": "O 0.00 0.00 0.00; In -0.97 -1.82 0.18; In 1.74 1.07 0.47; In -1.56 1.43 0.63; O 0.26 2.61 0.96; O 2.66 -0.41 -0.79; O -2.59 -0.36 1.01; Ga 1.68 -0.20 -2.38; O -2.14 1.34 -1.47; Zn -1.74 -0.17 -2.51; O 1.80 1.69 -1.98; O -2.13 -1.87 -1.57; O 1.79 1.10 2.68; O -1.08 -2.16 2.40; O 0.42 -3.36 -0.51", "imaginary_wavenumber_cm⁻¹": 74, "over_the_lowest_site_eV": {"r²SCAN": 1.7, "HSE06": 1.76, "DD-PBE0": 1.76, "HISS": 1.76, "HSE06, relaxed": 1.74}, "prefactor_from_r²SCAN's_lowest_site_THz": {"100 °C": 480.0, "200 °C": 540.0, "300 °C": 580.0, "400 °C": 600.0}, "share_of_the_network's_resistance_in_r²SCAN": {"100 °C": "26%", "400 °C": "10%"}}, {"step": "O moves into the vacancy", "top": "a saddle", "sites": ["InGa2Zn", "In2GaZn"], "O_moves_Å": 1.96, "film's_change": {"furthest_move": "O by 1.96 Å", "move_over_0.5_Å": "6 O, 4 In, 1 Zn and 1 Ga", "bonds_broken": "7 In–O, 1 Ga–O and 1 Zn–O", "bonds_made": "6 In–O, 4 Ga–O and 1 Zn–O"}, "moving_O's_metals": "In at 2.08 Å (6 O), In at 2.12 Å (6 O), In at 2.20 Å (5 O)", "atoms_within_3.5_Å_of_the_moving_O_xyz": "O 0.00 0.00 0.00; In -0.95 -1.83 0.35; In 1.73 1.08 0.58; In -1.55 1.42 0.64; O 2.70 -0.40 -0.62; Ga 1.72 -0.21 -2.22; O 0.21 2.60 1.09; O -2.58 -0.32 1.20; Zn -1.67 -0.19 -2.36; O -2.14 1.37 -1.42; O 1.82 1.70 -1.81; O -2.09 -1.88 -1.41; O 0.44 -3.36 -0.32; O 0.14 0.04 -3.44; O 1.81 1.10 2.72; O -1.03 -2.12 2.53", "imaginary_wavenumber_cm⁻¹": 87, "over_the_lowest_site_eV": {"r²SCAN": 1.72, "HSE06": 1.82, "DD-PBE0": 1.82, "HISS": 1.87, "HSE06, relaxed": 1.81}, "prefactor_from_r²SCAN's_lowest_site_THz": {"100 °C": 1000.0, "200 °C": 1000.0, "300 °C": 1100.0, "400 °C": 1100.0}, "share_of_the_network's_resistance_in_r²SCAN": {"100 °C": "24%", "400 °C": "16%"}}, {"step": "the film rearranges about the defect", "top": "a saddle", "sites": ["In2GaZn", "In3"], "O_moves_Å": 1.08, "film's_change": {"furthest_move": "O by 1.08 Å", "move_over_0.5_Å": "3 O and 1 Ga", "bonds_broken": "1 In–O, 2 Ga–O and 1 Zn–O", "bonds_made": "1 Ga–O"}, "moving_O's_metals": "In at 2.08 Å (6 O), In at 2.10 Å (6 O), In at 2.20 Å (5 O)", "atoms_within_3.5_Å_of_the_moving_O_xyz": "O 0.00 0.00 0.00; In -0.99 -1.81 0.19; In 1.74 1.08 0.50; In -1.55 1.44 0.60; O 2.65 -0.39 -0.76; O 0.26 2.61 0.97; O -2.61 -0.32 1.02; Ga 1.66 -0.19 -2.35; O -2.08 1.37 -1.50; Zn -1.76 -0.17 -2.50; O 1.80 1.70 -1.96; O -2.16 -1.87 -1.54; O -1.08 -2.12 2.40; O 0.41 -3.34 -0.48; O 1.78 1.11 2.71", "imaginary_wavenumber_cm⁻¹": 78, "over_the_lowest_site_eV": {"r²SCAN": 1.69, "HSE06": 1.72, "DD-PBE0": 1.72, "HISS": 1.69, "HSE06, relaxed": 1.71}, "prefactor_from_r²SCAN's_lowest_site_THz": {"100 °C": 160.0, "200 °C": 190.0, "300 °C": 210.0, "400 °C": 220.0}, "share_of_the_network's_resistance_in_r²SCAN": {"100 °C": "11%", "400 °C": "4%"}, "sets_the_barrier_in": ["r²SCAN", "HSE06", "DD-PBE0"]}, {"step": "O moves into the vacancy", "top": "a saddle", "sites": ["InGaZn2", "In3"], "O_moves_Å": 1.9, "film's_change": {"furthest_move": "O by 1.90 Å", "move_over_0.5_Å": "3 O", "bonds_broken": "1 In–O, 1 Ga–O and 1 Zn–O", "bonds_made": "2 In–O, 2 Ga–O and 1 Zn–O"}, "moving_O's_metals": "Zn at 1.93 Å (4 O), In at 2.08 Å (6 O), Zn at 2.23 Å (5 O), Ga at 2.32 Å (6 O)", "atoms_within_3.5_Å_of_the_moving_O_xyz": "O 0.00 0.00 0.00; Zn -0.69 1.66 -0.70; In -0.02 -0.27 2.06; Zn -1.41 -1.20 -1.25; Ga 2.02 1.14 0.07; O 1.24 1.43 1.87; O 1.03 1.65 -1.86; O 1.45 -1.83 1.53; O 0.25 -2.04 -1.89; O -1.66 0.65 -2.18; O 2.63 -0.40 -1.02; In 1.02 -0.29 -2.73; In 1.79 -2.47 -0.52; O -2.96 -1.26 -0.19; O -0.99 3.02 0.54; O -1.27 -2.01 2.43; O -1.51 1.20 2.90", "imaginary_wavenumber_cm⁻¹": 122, "over_the_lowest_site_eV": {"r²SCAN": 1.74, "HSE06": 1.76, "DD-PBE0": 1.76, "HISS": 1.75, "HSE06, relaxed": 1.75}, "prefactor_from_r²SCAN's_lowest_site_THz": {"100 °C": 160.0, "200 °C": 190.0, "300 °C": 200.0, "400 °C": 210.0}, "share_of_the_network's_resistance_in_r²SCAN": {"100 °C": "2%", "400 °C": "3%"}, "sets_the_barrier_in": ["HISS"]}], "long-range_barrier_eV": {"r²SCAN": 1.69, "HSE06": 1.73, "DD-PBE0": 1.72, "HISS": 1.75, "HSE06, relaxed": 1.71}, "its_range_across_methods": {"eV": 0.06, "percent_of_their_mean": 4}, "that_barrier_plus_the_lowest_site's_formation_energy_eV": {"r²SCAN": 2.53, "HSE06": 2.61, "DD-PBE0": 3.3, "HISS": 3.58, "HSE06, relaxed": 2.68}, "plainly_relaxed_vacancies_over_the_lowest_site_in_r²SCAN_eV": {"least": 0.0, "median": 1.67}, "level_(+2/0)_between_the_lowest_forms,_from_the_conduction_edge_eV": {"r²SCAN": 0.98, "HSE06": 0.85, "DD-PBE0": 0.52, "HISS": 0.58, "HSE06, relaxed": 0.81}, "diffusivity": {"100 °C": {"log10_of_D_in_cm²/s": {"r²SCAN": -23.4, "HSE06": -23.6, "DD-PBE0": -23.5, "HISS": -23.4, "HSE06, relaxed": -23.1}, "range_in_decades": 0.5, "log10_of_D_at_the_edge": "the same"}, "200 °C": {"log10_of_D_in_cm²/s": {"r²SCAN": -18.7, "HSE06": -18.9, "DD-PBE0": -18.9, "HISS": -18.7, "HSE06, relaxed": -18.6}, "range_in_decades": 0.3, "log10_of_D_at_the_edge": "the same"}, "300 °C": {"log10_of_D_in_cm²/s": {"r²SCAN": -15.8, "HSE06": -15.9, "DD-PBE0": -15.9, "HISS": -15.7, "HSE06, relaxed": -15.7}, "range_in_decades": 0.2, "log10_of_D_at_the_edge": "the same"}, "400 °C": {"log10_of_D_in_cm²/s": {"r²SCAN": -13.7, "HSE06": -13.9, "DD-PBE0": -13.8, "HISS": -13.6, "HSE06, relaxed": -13.7}, "range_in_decades": 0.2, "log10_of_D_at_the_edge": "the same"}}, "Arrhenius_fit_of_D": {"activation_energy_eV": {"r²SCAN": 1.61, "HSE06": 1.62, "DD-PBE0": 1.61, "HISS": 1.62, "HSE06, relaxed": 1.56}, "log10_of_D0_in_cm²/s": {"r²SCAN": -1.6, "HSE06": -1.7, "DD-PBE0": -1.7, "HISS": -1.4, "HSE06, relaxed": -2.0}}, "notes": ["The defect was undone at 29 minima of charge +2, and the film gained under 0.05 eV at each."], "run_times": ["rough r²SCAN relaxations of a search, in our DFT code, 112 runs (168 atoms): 46 to 863 s each on 4 vCPUs (AMD EPYC, Intel Xeon).", "rough r²SCAN searches for saddles, from guesses or nudged elastic bands, with their descents, in our DFT code, 232 runs (167 atoms): 350 to 5,562 s each on 4 vCPUs (AMD EPYC, Intel Xeon).", "r²SCAN relaxation and single point, in our DFT code, 6 runs (167 atoms): 143 to 535 s each on 8 vCPUs (AMD EPYC, Intel Xeon).", "single points in HSE06, DD-PBE0, HISS, with the search for lower states, in our DFT code, 10 runs (167 atoms): 40 to 63 s each on one H100.", "HSE06 relaxation and single point, in our DFT code, 3 runs (167 atoms): 22 to 28 s each on one H100.", "the whole cell's rough r²SCAN force constants, by finite differences, in our DFT code, 14 runs (167 atoms): 6,228 to 24,025 s each on 4 vCPUs (AMD EPYC, Intel Xeon).", "single points in HSE06, DD-PBE0, HISS, with the search for lower states, in our DFT code, 8 runs (167 atoms): 617 to 2,643 s each on 16 vCPUs (AMD EPYC, Intel Xeon).", "HSE06 relaxation and single point, in our DFT code, 3 runs (167 atoms): 351 to 2,222 s each on 16 vCPUs (AMD EPYC, Intel Xeon).", "r²SCAN saddle search and single point, in our DFT code, 12 runs (167 atoms): 161 to 651 s each on 8 vCPUs (AMD EPYC, Intel Xeon).", "HSE06 saddle search and single point, in our DFT code, 6 runs (167 atoms): 720 to 3,687 s each on 16 vCPUs (AMD EPYC, Intel Xeon).", "HSE06 saddle search and single point, in our DFT code, 6 runs (167 atoms): 31 to 62 s each on one H100.", "the whole cell's rough r²SCAN force constants, by finite differences, in our DFT code, 4 runs (167 atoms): 135 to 158 s each on one H100.", "the molecule O₂ in each method, in our DFT code (2 atoms): 46 s on one H200."]}